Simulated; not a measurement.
{"formula": "Zr2AuGa3", "space_group": "Cm", "property": "plasma frequency and Fermi velocity", "method": {"name": "r²SCAN", "program": "The DFT code and BoltzTraP2 26.3.1", "known_error": "In our tests on 28 metals, its plasma frequencies missed the measured ones by 13% in the median and were mostly too high, most of all in the magnets Fe and FeSn, at 1.7 and 2.6 times the measured."}, "notes": ["BoltzTraP2 interpolated the bands from 557 irreducible k-points. The sums over the Fermi surface are at 300 K, without spin–orbit coupling. The plasma frequency is Drude's, unscreened. All electrons are taken to have one mean free path λ, which isn't calculated. Correlations that make electrons heavier are left out."], "structure": {"cell": {"a": 10.158, "b": 4.156, "c": 6.683, "beta": 130.53}, "sites": [["Zr", "2a", 0, 0, 0], ["Zr", "2a", 0.1108, 0, 0.6159], ["Au", "2a", 0.3896, 0, 0.2081], ["Ga", "2a", 0.3933, 0, 0.6097], ["Ga", "2a", 0.7091, 0, 0.4248], ["Ga", "2a", 0.7098, 0, 0.0088]], "relaxed_in": "r²SCAN", "starting_structure": "a guess, made by putting other elements into another crystal's structure, and relaxing or resizing it with learned potentials"}, "values": {"plasma_frequency_eV": 3.14, "rms_fermi_velocity_1e5_m_per_s": 4.16, "resistivity_times_mean_free_path_1e-16_ohm_m2": 21.4, "lowest_plasma_frequency_eV": 2.84, "highest_plasma_frequency_eV": 3.66, "resistivity_times_mean_free_path_along_best_axis_1e-16_ohm_m2": 16.6, "resistivity_times_mean_free_path_along_worst_axis_1e-16_ohm_m2": 25.3}, "ground_state": {"method": "r²SCAN", "program": "dft", "energy_above_hull_meV_per_atom": 16, "magnetic_order": "none"}, "notes_on_the_results": {"notes": ["The plasma frequency is 3.66 eV at 2° from c and 2.84 across that direction, with a root mean square of 3.14. On their own k-mesh, these sums have 0.39 states per eV and atom at the Fermi level.", "The resistivity times λ is 16.6 × 10⁻¹⁶ Ω m² along c, 24.7 normal to the bc plane and 25.3 along b, with a harmonic mean of 21.4."]}, "run_times": {"this_property": ["r²SCAN single point with band energies (6 atoms, 450 k-points, bands at 202 k-points): 28 s on 4 vCPUs (AMD EPYC).", "r²SCAN single point with band energies, 2 runs (6 atoms, 450 k-points): 15 s (bands at 320 k-points) and 17 s (bands at 557 k-points) on 16 vCPUs (AMD EPYC).", "BoltzTraP2, band interpolation and Boltzmann transport, 2 runs (6 atoms, 4 bands): 3 s (202 irreducible k-points) and 3 s (557 irreducible k-points) on 4 vCPUs (AMD EPYC).", "Together these used 11 vCPU-minutes."]}}